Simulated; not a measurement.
{"title": "He dissolved in NiSi₂, between its sites and at its vacancies", "series": ["He in silicides, between the sites", "Light impurities in NiSi₂, between the sites"], "method": "Plane-wave PAW DFT in VASP 6.6.1, in a neutral periodic cell of the ideal crystal, of fixed size, with no spin–orbit coupling. The supercells have no spin, though PBEsol tested the guest's main structures for a moment. The learned potentials PET-MAD-S 1.6 and PET-OMAD-S 1.0 proposed structures and shaped the optimiser's steps, and give none of the values. r²SCAN relaxed them with quicker settings: a coarse 2×2×2 k-mesh, a smearing of 0.2 eV, a cutoff of 400 eV, and softer PAW datasets, some with fewer semicore shells. Those also gave the guest's force constants, by central differences with the host held still. Its final energies are single points at 500 eV, with the recommended or harder datasets, on a 4×4×4 mesh in the coarse mesh's density (Harris's energy), extrapolated from a smearing of 0.1 eV to none. For those each structure was given any symmetry that it had within 0.1 Å, and stretched to those datasets' lattice, which was relaxed at 800 eV. r²SCAN+rVV10, PBEsol and RPBE gave single points at those structures on the coarse mesh, stretched to each one's own lattice (for r²SCAN+rVV10 only to first order, by the pressure), and take r²SCAN's correction for the mesh and its force constants. Each relaxed its own gases and elements.", "search": "Each potential relaxed the guest from starts all over the crystal and within 2.8 Å of each vacancy, and shook the lowest forms. Forms with a neighbour of another element in the vacancy, and the guest at that neighbour's site, were also sought. r²SCAN screened the unlike low ones by single points, and relaxed the likeliest. A lower form can be missed, and the guest meets no other defect or guest. Twenty random cases were searched again, harder and from another seed but with the same potentials. They gave no lower interstitial, and one trap that was 0.04 eV lower. ", "definitions": "A solution energy is that of putting one guest atom in the crystal, in the lowest form found, and is positive where that costs energy. It's static unless it has the zero-point energies, of the guest and the gas alone. At a vacancy the guest may take the empty site or lie beside it, and the removed atom joins its own pure element (face-centred cubic Ni; diamond-cubic Si), so those energies are lower in a crystal that is poor in that element, and the sites are not for one equilibrium. A binding energy is that gained when an interstitial guest meets a vacancy that is already there. A solubility is the guests per host atom in equilibrium with 1 bar of each named gas, for an ideal gas and guests that don't meet. Above about −2 it only says how far the guest's activity must fall for the solution to be dilute, and any compound that the guest forms with the host would cap it. Values at a temperature count the guest's own harmonic vibrations and its equivalent places, but not the host's vibrations, expansion, melting or changes of phase, which can be worth a decade or two. A relaxation volume is the defect's swelling of the crystal at a fixed shape: the rise in the cell's pressure times its volume, over the bulk modulus for an even scaling of the perfect crystal. A free crystal's can differ much where the crystal is anisotropic or its atoms shift under pressure, and a small one even in sign. The strain energy is roughly what the even swelling would release, and hasn't been taken off.", "known_errors": "We found no sound measurement for this sort of guest and host, so these values are unchecked. In tests, a still finer mesh moved solution and binding energies by up to 0.07 eV (6%) in eight cases, harder datasets at 600 eV by up to 0.04 eV (1%) in six, and a self-consistent density moved five solution energies by up to 0.03 eV (1%). Seventeen metals' vacancies were within 3% of a second program's. The fine mesh's own correction can be 0.6 eV (20 to 60%), so the other methods, which borrow it, aren't wholly independent. The cell's size wasn't tested. Relaxation volumes come from the coarse mesh, and were up to 12% off for five interstitials, and probably about 20% for copper's vacancy, though one doubtful test gave 50%.", "host": {"name": "NiSi₂", "structure": "fluorite", "space_group": "Fm-3m (225)", "r²SCAN lattice constants, Å": [5.385, 5.385, 5.385], "r²SCAN bulk modulus, under a uniform stretch with no relaxation, GPa": 159, "supercell": "192 sites, about 15 Å or more from their images", "formation energy, eV per atom": {"r²SCAN": -0.35, "r²SCAN+rVV10": -0.36, "PBEsol": -0.45, "RPBE": -0.31}, "r²SCAN mean Bader charges, e": {"Ni": -1.01, "Si": 0.51}}, "forms": {"as an interstitial": {"solution energy, eV": {"from He gas": {"static": {"r²SCAN": 1.76, "r²SCAN+rVV10": 1.72, "PBEsol": 1.5, "RPBE": 1.78}, "with zero-point energies": {"r²SCAN": 1.88, "r²SCAN+rVV10": 1.84, "PBEsol": 1.63, "RPBE": 1.9}}}, "agreement": "r²SCAN, r²SCAN+rVV10, PBEsol and RPBE put the static solution energy from He gas from 1.50 to 1.78 eV, a spread of 16% of r²SCAN's value.", "log₁₀ of the solubility in this form": {"under He": {"100 °C": {"r²SCAN": -31.6, "r²SCAN+rVV10": -31.0, "PBEsol": -28.1, "RPBE": -31.8}, "400 °C": {"r²SCAN": -20.6, "r²SCAN+rVV10": -20.3, "PBEsol": -18.7, "RPBE": -20.8}, "800 °C": {"r²SCAN": -15.5, "r²SCAN+rVV10": -15.4, "PBEsol": -14.3, "RPBE": -15.6}}}, "r²SCAN's lowest form": {"form": "The guest lies 2.33 Å from the nearest site, which is one of Si.", "guest's nearest atoms' distances, Å": {"Si": [2.37, 2.37, 2.37, 2.37, 2.37, 2.37, 2.37, 2.37], "Ni": [2.71, 2.71, 2.71, 2.71, 2.71, 2.71]}, "guest's Bader charge, e": -0.11, "guest's Bader volume, Å³": 4.2, "quanta of the guest's vibrations, meV": [83, 83, 83], "relaxation volume, Å³": 4.3, "strain energy of the fixed cell, eV": 0.0, "atoms around the guest (x y z from it, Å)": "Si -1.37 -1.37 -1.37; Si -1.37 1.37 1.37; Si 1.37 -1.37 1.37; Si 1.37 1.37 1.37; Si 1.37 -1.37 -1.37; Si -1.37 1.37 -1.37; Si 1.37 1.37 -1.37; Si -1.37 -1.37 1.37; Ni -2.71 0.00 0.00; Ni 0.00 -2.71 0.00; Ni 0.00 0.00 2.71; Ni 0.00 0.00 -2.71; Ni 0.00 2.71 0.00; Ni 2.71 0.00 0.00"}}, "at the Ni vacancy": "No relaxation of the guest there converged.", "at the Si vacancy": "No relaxation of the guest there converged."}, "run_times": ["a perfect crystal, relaxed in r²SCAN in VASP, 4 runs (1 to 3 atoms): 63 to 167 s each on 32 vCPUs (AMD EPYC, Intel Xeon).", "a perfect crystal, relaxed in PBEsol in VASP, 3 runs (1 to 3 atoms): 35 to 43 s each on 32 vCPUs (AMD EPYC, Intel Xeon).", "a perfect crystal, relaxed in RPBE in VASP, 3 runs (1 to 3 atoms): 33 to 74 s each on 32 vCPUs (AMD EPYC, Intel Xeon).", "a perfect crystal, relaxed in r²SCAN+rVV10 in VASP, 3 runs (1 to 3 atoms): 77 to 194 s each on 32 vCPUs (AMD EPYC, Intel Xeon).", "a reference gas, relaxed in r²SCAN in VASP, with its vibrations (1 atoms): 48 s on 16 vCPUs (AMD EPYC).", "a reference gas, relaxed in PBEsol in VASP, with its vibrations (1 atoms): 33 s on 16 vCPUs (AMD EPYC).", "a reference gas, relaxed in RPBE in VASP, with its vibrations (1 atoms): 43 s on 16 vCPUs (AMD EPYC).", "a reference gas, relaxed in r²SCAN+rVV10 in VASP, with its vibrations (1 atoms): 65 s on 16 vCPUs (AMD EPYC).", "single points in r²SCAN and r²SCAN+rVV10 in VASP, with Bader charges by critic2, and r²SCAN's levels on the fine mesh, 5 runs (191 to 193 atoms): 6,162 to 10,777 s each on 32 vCPUs (AMD EPYC).", "a PBEsol single point in VASP, on the coarse mesh, 5 runs (191 to 193 atoms): 1,613 to 2,599 s each on 16 vCPUs (AMD EPYC, Intel Xeon).", "a RPBE single point in VASP, on the coarse mesh, 5 runs (191 to 193 atoms): 2,397 to 4,806 s each on 16 vCPUs (AMD EPYC).", "a search with a learned potential, with no result as it ran out of memory, 3 runs: 72 to 87 s each on 8 vCPUs (AMD EPYC).", "a search for forms and paths with the learned potential PET-MAD-S 1.6, which only proposes structures (193 atoms): 5,315 s on 32 vCPUs (AMD EPYC).", "a search for forms and paths with the learned potential PET-OMAD-S 1.0, which only proposes structures (193 atoms): 743 s on 8 vCPUs (Intel Xeon).", "the choice of the next runs, with any further paths from the learned potential PET-MAD-S 1.6, 4 runs: 4 to 6 s each on 4 vCPUs (AMD EPYC, Intel Xeon).", "a r²SCAN single point in VASP, to screen a proposed structure, 27 runs (191 to 193 atoms): 1,703 to 3,733 s each on 16 vCPUs (AMD EPYC, Intel Xeon).", "a r²SCAN relaxation in VASP, with the guest's force constants, 3 runs (192 to 193 atoms): 6,357 to 22,559 s each on 32 vCPUs (AMD EPYC).", "a r²SCAN search for a saddle in VASP, with the guest's force constants and a descent to its ends (193 atoms): 21,536 s on 32 vCPUs (AMD EPYC).", "PBEsol single points in VASP, with and without spin, 2 runs (193 atoms): 4,397 to 4,702 s each on 16 vCPUs (AMD EPYC).", "a search with a learned potential, with no result as it ran out of memory, 2 runs: 79 to 99 s each on 4 vCPUs (AMD EPYC).", "a search for single sites' forms with the learned potential PET-MAD-S 1.6, which only proposes structures, 2 runs (191 atoms): 343 to 388 s each on 16 vCPUs (Intel Xeon).", "a search for single sites' forms with the learned potential PET-OMat-S 1.0, which only proposes structures, 2 runs (191 atoms): 324 to 372 s each on 4 vCPUs (AMD EPYC).", "a r²SCAN relaxation in VASP, 2 runs (191 atoms): 2,583 to 3,665 s each on 32 vCPUs (AMD EPYC, Intel Xeon).", "a search for the guest's forms at a vacancy with the learned potential PET-MAD-S 1.6, which only proposes structures, 2 runs (192 atoms): 1,469 to 1,776 s each on 32 vCPUs (AMD EPYC).", "a search for the guest's forms at a vacancy with the learned potential PET-OMAD-S 1.0, which only proposes structures, 2 runs (192 atoms): 196 to 274 s each on 8 vCPUs (AMD EPYC)."]}